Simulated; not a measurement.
{"film": "amorphous InGaZnO₄ (cooled at 270 K/ps)", "defect": "an oxygen vacancy", "series": "Oxygen vacancies in amorphous InGaZnO₄ (cooled at 270 K/ps), from site to site", "method": "Plane-wave PAW DFT in our DFT code, at the one k-point (¼, ¼, ¼) and at the film's own fixed lattice. r²SCAN found the structures, with the middle of a smooth cutoff at 330 eV in the searches and then at 540 eV. HSE06, DD-PBE0 and HISS are single points at those structures, at 510 eV. DD-PBE0 has 1/ε∞ = 0.279 of exact exchange, by the film's calculated ε∞, and HISS is a double range-separated hybrid. An even number of electrons was relaxed without spin, and then tested for a lower magnetic state in r²SCAN, but in the hybrids only at saddles with a narrow gap. \"HSE06, relaxed\" is no single point, but has each structure converged again in HSE06. At each charge DFT relaxed starting structures about the site, and for a full shell that stayed there a learned potential proposed more. The lowest form at the site was taken, which needn't be the lowest in the cell. Where hops were searched, it then settled, step by step, into any lower minimum that it reaches with its electrons kept, either over less than 0.2 eV or, if that minimum is no hop away, by a way no higher than its lowest hop. Values are for the settled form unless they say otherwise. A vacancy lies at that O site of the perfect film which is left over when all O are matched to those by the least movement, so it can move while trapped electrons stay on some of the same metals. An ionised one often settles at another site, and its main level then includes that move. Annealing, which wasn't done, would let an ionised one find lower sites and the glass close up further about it, and so raise its levels. A hop moves an O or H by over 1.5 Å to another site, or changes what an H is bonded to. It keeps any trapped electrons at every minimum and saddle on its way, and in r²SCAN has a barrier back of at least 0.15 eV. Its barrier is r²SCAN's highest saddle over the start, with no zero-point energy or correction for images. Where it has several, those within 0.1 eV of that one were tested too, and some lower ones, as where its prefactor is large. Its rate adds the waiting time over any of them that lengthens the wait by a quarter or more in some method. An untested one may still be the slowest. A rate is along that one way, and counts no time in any minimum but the start. A hop's end may fall further. A single hop may be undone, so these aren't the activation energies of diffusion. Climbing-image nudged elastic bands (NEBs) ran towards the likeliest neighbouring minima. A saddle was sought at each hump, and any that converged was relaxed down both sides, until saddles, or NEBs with no hump, joined the two ends, or a few rounds had run. The lowest hops found are given, with each sort of end in turn. Rates are from harmonic transition-state theory with quantum modes and no thermal expansion, times Skodje and Truhlar's tunnelling factor for a parabolic barrier. A prefactor is one saddle's rate divided by exp(−barrier/kT), so it includes the zero-point energy, which the barrier leaves out. Every method's rate has r²SCAN's prefactor, in which any other mode within 15 cm⁻¹ of zero counts as 15. The modes are the whole cell's, at the lower cutoff. Structures and charges are r²SCAN's. In, Ga and Zn count as bonded to O within 2.65, 2.35 and 2.5 Å, and to H within 2.45, 2.2 and 2.25. A bond to O is broken or made if it passes that by 0.15 Å on both sides. Coordinates are in Å from the O, the vacant site, the H or the middle of two H.", "film's_making": "The film is modelled by 8 cubic, periodic and stoichiometric cells of 168 atoms, with no surface and no hydrogen of their own. A learned potential cooled each from a melt, at 270 K/ps from 1,900 to 700 K, at no pressure. r²SCAN relaxed the cells to zero pressure, though a cube keeps a shear stress of about 1 GPa, and aged them: it put a vacancy (neutral, and +2) or a proton at each O, or a hydride beside each metal atom, relaxed, undid that and relaxed again, and kept any form that was over 0.04 eV lower with no O–O or metal–metal bond. A wider search can still find lower ones. A sputtered or ALD film isn't made so, and its structure may differ.", "known_errors": "At 34 sites r²SCAN's search was repeated with twice the effort and another seed. Of their 50 lowest barriers, 37 stayed within 0.05 eV. The rest moved by a median of 24%, and three several-fold, mostly as the defect began in another form. At the full cutoff and with opposite finite differences, 12 hops' r²SCAN prefactors moved by 0.08 of a decade (root mean square; 20%), but the harmonic approximation itself wasn't tested. Converged again in cells eight times as large, in r²SCAN at the lower cutoff, 61 barriers moved by 0.10 eV (root mean square; 12% of their mean), and most where the defect rearranges the film widely. Nine more had saddles whose filled level lay over r²SCAN's conduction edge or within 0.3 eV of it, and at least four of those ionised. Even with their electrons kept at the defect, the nine fell by 25% on average (17% in HSE06 at those structures), and two by over 75%. At the same structures, 31 r²SCAN barriers differed in VASP by 0.05 eV (root mean square; 6%). Against the RPA at the same structures, 36 barriers of defects with H were on average 12% lower in r²SCAN, and 7 to 8% in HSE06 and DD-PBE0, while HISS's scattered by 12%. For 24 of bare vacancies, the root mean square difference was 5% in HSE06 and DD-PBE0, 10% in r²SCAN and 14% in HISS. ", "lab_check": "We found no measured barrier or rate that is known to be this defect's, so these values are unchecked. Models of films' anneals and transistors' drift that were built on like calculations have missed their tests against measurements.", "cell": {"atoms": "In24 Ga24 Zn24 O96", "side_Å": 12.91, "film's_density_g/cm³": 5.75}, "site": "cell 5, site 112 (In2Ga), an O that was chosen at random, apart from its cell's others, but its defect then led to a lower form of the cell, in which it needn't be a typical one", "charges": [{"charge": "+2", "start": {"vacant_O_site_in_the_perfect_film": {"its_metals_(and_how_many_O_each_has)": "Ga at 1.89 Å (5 O), In at 2.05 Å (5 O), In at 2.24 Å (6 O)", "Bader_charge_e": -1.28, "electron's_potential_energy_over_the_mean_at_O_eV": 0.44}}, "search": "13 relaxations at neighbouring places, 37 NEBs and 43 saddles", "hops": [{"hop": "the vacancy moves", "saddles_on_the_way": 1, "film's_change": {"furthest_move": "O by 2.97 Å", "move_over_0.5_Å": "3 O, 1 Ga and 1 Zn", "bonds_broken": "1 In–O and 2 Ga–O", "bonds_made": "2 Ga–O and 1 Zn–O"}, "saddle": {"its_unstable_mode_moves_most": "O", "moving_O's_metals": "Ga at 1.91 Å (5 O), In at 1.93 Å (4 O)", "atoms_within_3.5_Å_of_the_moving_O_xyz": "O 0.00 0.00 0.00; Ga 1.61 -1.01 -0.18; In -0.28 1.85 0.47; O 0.67 -2.18 1.04; O 2.87 0.33 -0.01; O 1.53 -1.64 -1.89; Ga -0.24 -1.47 2.58; Zn -1.11 -2.84 0.34; O -1.92 -1.88 2.00; O -2.05 -2.35 -1.25; O 0.11 3.11 -1.33; O 1.49 2.96 0.98", "imaginary_wavenumber_cm⁻¹": 99}, "end": {"metals_about_the_emptied_site": "In2GaZn"}, "end_over_the_start_eV": {"r²SCAN": 0.74, "HSE06": 0.7, "DD-PBE0": 0.71, "HISS": 0.71, "HSE06, relaxed": 0.7}, "barrier_eV": {"r²SCAN": 1.02, "HSE06": 0.97, "DD-PBE0": 0.97, "HISS": 0.98, "HSE06, relaxed": 0.97}, "barrier's_range_across_methods": {"eV": 0.05, "percent_of_their_mean": 5}, "zero-point_change_eV": 0.0, "rates": {"100 °C": {"prefactor_THz": 4.5, "log10_of_the_rate_per_second": {"r²SCAN": -1.1, "HSE06": -0.4, "DD-PBE0": -0.5, "HISS": -0.6, "HSE06, relaxed": -0.5}, "range_in_decades": 0.7}, "250 °C": {"prefactor_THz": 4.8, "log10_of_the_rate_per_second": {"r²SCAN": 2.9, "HSE06": 3.4, "DD-PBE0": 3.3, "HISS": 3.2, "HSE06, relaxed": 3.3}, "range_in_decades": 0.5}, "400 °C": {"prefactor_THz": 4.9, "log10_of_the_rate_per_second": {"r²SCAN": 5.1, "HSE06": 5.4, "DD-PBE0": 5.4, "HISS": 5.4, "HSE06, relaxed": 5.4}, "range_in_decades": 0.4}}}, {"hop": "the vacancy moves", "saddles_on_the_way": 2, "film's_change": {"furthest_move": "O by 2.06 Å", "move_over_0.5_Å": "8 O, 5 Zn, 2 In and 3 Ga", "bonds_broken": "2 In–O, 1 Ga–O and 6 Zn–O", "bonds_made": "2 In–O, 2 Ga–O and 3 Zn–O"}, "saddle": {"its_unstable_mode_moves_most": "O", "moving_O's_metals": "Zn at 1.92 Å (4 O), In at 2.18 Å (5 O), In at 2.43 Å (5 O)", "atoms_within_3.5_Å_of_the_moving_O_xyz": "O 0.00 0.00 0.00; Zn -1.25 -0.79 1.23; In 0.65 -1.61 -1.31; In -1.99 1.13 -0.80; O -2.61 -0.86 -0.35; O 0.66 2.35 -1.53; O 1.58 -0.07 -2.49; In 2.27 1.07 1.73; O 0.68 -3.04 0.18; O -1.54 2.78 0.60; Ga 2.27 1.50 -1.76; O -2.13 0.45 2.41; O 0.78 2.35 2.18; In 0.53 3.42 0.28", "imaginary_wavenumber_cm⁻¹": 91}, "end": {"metals_about_the_emptied_site": "InGaZn"}, "end_over_the_start_eV": {"r²SCAN": 0.35, "HSE06": 0.4, "DD-PBE0": 0.46, "HISS": 0.62, "HSE06, relaxed": 0.39}, "barrier_eV": {"r²SCAN": 1.17, "HSE06": 1.25, "DD-PBE0": 1.3, "HISS": 1.48, "HSE06, relaxed": 1.25}, "barrier's_range_across_methods": {"eV": 0.31, "percent_of_their_mean": 24}, "zero-point_change_eV": -0.04, "rates": {"100 °C": {"prefactor_THz": 36.0, "log10_of_the_rate_per_second": {"r²SCAN": -2.3, "HSE06": -3.3, "DD-PBE0": -4.0, "HISS": -6.4, "HSE06, relaxed": -3.3}, "range_in_decades": 4.2}, "250 °C": {"prefactor_THz": 33.0, "log10_of_the_rate_per_second": {"r²SCAN": 2.2, "HSE06": 1.5, "DD-PBE0": 1.0, "HISS": -0.8, "HSE06, relaxed": 1.5}, "range_in_decades": 3.0}, "400 °C": {"prefactor_THz": 32.0, "log10_of_the_rate_per_second": {"r²SCAN": 4.7, "HSE06": 4.2, "DD-PBE0": 3.8, "HISS": 2.4, "HSE06, relaxed": 4.2}, "range_in_decades": 2.3}}}, {"hop": "the vacancy moves", "saddles_on_the_way": 2, "film's_change": {"furthest_move": "O by 2.05 Å", "move_over_0.5_Å": "5 O, 1 Ga, 2 Zn and 1 In", "bonds_broken": "1 In–O, 2 Ga–O and 3 Zn–O", "bonds_made": "2 In–O, 2 Ga–O and 3 Zn–O"}, "saddle": {"its_unstable_mode_moves_most": "O", "moving_O's_metals": "Ga at 1.78 Å (4 O), In at 2.02 Å (5 O)", "atoms_within_3.5_Å_of_the_moving_O_xyz": "O 0.00 0.00 0.00; Ga 0.39 1.73 -0.05; In -1.56 -1.27 0.24; O -0.09 -2.55 -1.07; O -1.22 2.38 -0.77; O 1.86 1.98 -1.07; Ga 0.39 -1.45 -2.53; Ga -1.66 1.32 -2.25; O -2.99 0.19 1.07; O 2.26 -2.02 0.98; O 0.59 2.78 1.59; O -0.80 -0.03 -3.19; O 2.10 -0.84 -2.61; O -1.46 -2.55 1.84", "imaginary_wavenumber_cm⁻¹": 123}, "end": {"metals_about_the_emptied_site": "InGa2"}, "end_over_the_start_eV": {"r²SCAN": 0.14, "HSE06": 0.09, "DD-PBE0": 0.13, "HISS": 0.14, "HSE06, relaxed": 0.11}, "barrier_eV": {"r²SCAN": 1.29, "HSE06": 1.28, "DD-PBE0": 1.31, "HISS": 1.39, "HSE06, relaxed": 1.3}, "barrier's_range_across_methods": {"eV": 0.11, "percent_of_their_mean": 8}, "zero-point_change_eV": -0.04, "rates": {"100 °C": {"prefactor_THz": 14.0, "log10_of_the_rate_per_second": {"r²SCAN": -4.3, "HSE06": -4.1, "DD-PBE0": -4.6, "HISS": -5.6, "HSE06, relaxed": -4.4}, "range_in_decades": 1.5}, "250 °C": {"prefactor_THz": 12.0, "log10_of_the_rate_per_second": {"r²SCAN": 0.6, "HSE06": 0.8, "DD-PBE0": 0.4, "HISS": -0.3, "HSE06, relaxed": 0.6}, "range_in_decades": 1.1}, "400 °C": {"prefactor_THz": 12.0, "log10_of_the_rate_per_second": {"r²SCAN": 3.4, "HSE06": 3.5, "DD-PBE0": 3.2, "HISS": 2.7, "HSE06, relaxed": 3.4}, "range_in_decades": 0.8}}}]}, {"charge": "0", "start": {"vacant_O_site_in_the_perfect_film": {"its_metals_(and_how_many_O_each_has)": "Ga at 1.89 Å (5 O), In at 2.05 Å (5 O), In at 2.24 Å (6 O)", "Bader_charge_e": -1.28, "electron's_potential_energy_over_the_mean_at_O_eV": 0.44}, "trapped_electrons": {"of_the_highest_filled_level": "In with 3 O has 26% (and gains 0.83 e), In with 4 O has 10% (and gains 0.33 e)", "closest_of_those_metals": "In–In at 3.08 Å, against 4.09 in the perfect film"}}, "search": "14 relaxations at neighbouring places, 26 NEBs and 27 saddles", "ionising": "It can give electrons to the conduction band. In r²SCAN the lowest such way found has its top 1.71 eV over the start. That is only an upper bound, and has no rate, since the band lies well over its true edge at this k-point.", "hops": [{"hop": "the vacancy moves", "saddles_on_the_way": 1, "film's_change": {"furthest_move": "O by 2.03 Å", "move_over_0.5_Å": "2 O, 2 Zn, 1 In and 1 Ga", "bonds_broken": "1 In–O and 1 Zn–O", "bonds_made": "3 In–O, 1 Ga–O and 1 Zn–O"}, "saddle": {"its_unstable_mode_moves_most": "O", "moving_O's_metals": "Zn at 1.96 Å (4 O), In at 2.21 Å (5 O), In at 2.28 Å (4 O), In at 2.61 Å (4 O)", "atoms_within_3.5_Å_of_the_moving_O_xyz": "O 0.00 0.00 0.00; Zn -1.70 -0.76 0.61; In 1.04 -1.53 -1.21; In 1.80 0.44 1.32; In -1.93 1.43 -1.01; O 0.58 2.21 -1.67; O -0.84 -2.23 -1.80; O 0.81 2.14 2.05; O 1.69 -0.07 -2.57; O -2.24 0.33 2.16; O -1.51 -2.58 1.27; O -1.47 2.87 0.52; Zn -1.26 1.95 2.31; Ga 2.36 1.55 -1.85; In 0.70 3.30 0.22", "imaginary_wavenumber_cm⁻¹": 216}, "end": {"trapped_electrons": {"of_the_highest_filled_level": "In with 3 O has 30% (and gains 0.81 e), Zn with 3 O has 12% (and gains 0.19 e)", "closest_of_those_metals": "In–Zn at 2.72 Å, against 3.04 in the perfect film"}, "metals_about_the_emptied_site": "In2Zn"}, "end_over_the_start_eV": {"r²SCAN": -0.55, "HSE06": -0.43, "DD-PBE0": -0.38, "HISS": -0.23, "HSE06, relaxed": -0.43}, "barrier_eV": {"r²SCAN": 0.66, "HSE06": 1.01, "DD-PBE0": 1.15, "HISS": 1.53, "HSE06, relaxed": 1.01}, "barrier's_range_across_methods": {"eV": 0.88, "percent_of_their_mean": 82}, "zero-point_change_eV": -0.11, "rates": {"100 °C": {"prefactor_THz": 690.0, "log10_of_the_rate_per_second": {"HSE06": 1.3, "DD-PBE0": -0.6, "HISS": -5.9, "HSE06, relaxed": 1.2}, "range_in_decades": 7.1}, "250 °C": {"prefactor_THz": 460.0, "log10_of_the_rate_per_second": {"HSE06": 5.0, "DD-PBE0": 3.6, "HISS": -0.1, "HSE06, relaxed": 4.9}, "range_in_decades": 5.1}, "400 °C": {"prefactor_THz": 380.0, "log10_of_the_rate_per_second": {"HSE06": 7.0, "DD-PBE0": 6.0, "HISS": 3.1, "HSE06, relaxed": 7.0}, "range_in_decades": 3.9}}, "notes": ["At the saddle, in r²SCAN, the highest filled level lies over the conduction edge or within 0.3 eV of it, so in a larger cell the band may take its electrons."]}]}], "note_on_the_runs": "A run of rough relaxations has up to four, with the time of all and the steps of the longest.", "run_times": ["rough r²SCAN relaxations of a search, in our DFT code, 14 runs (167 atoms): 133 to 528 s each on 8 vCPUs (AMD EPYC).", "rough r²SCAN bands, with their saddles and descents, in our DFT code, 110 runs (167 atoms): 138 to 1,856 s each on 8 vCPUs (AMD EPYC, Intel Xeon).", "r²SCAN saddle search and single point, in our DFT code, 5 runs (167 atoms): 241 to 399 s each on 8 vCPUs (AMD EPYC).", "single points in HSE06, DD-PBE0, HISS, with the search for lower states, in our DFT code, 8 runs (167 atoms): 38 to 151 s each on one H200.", "HSE06 saddle search and single point, in our DFT code, 4 runs (167 atoms): 28 to 41 s each on one H200.", "r²SCAN relaxation and single point, in our DFT code, 4 runs (167 atoms): 217 to 250 s each on 8 vCPUs (AMD EPYC).", "HSE06 relaxation and single point, in our DFT code, 4 runs (167 atoms): 21 to 27 s each on one H200.", "the whole cell's rough r²SCAN force constants, by finite differences, in our DFT code, 5 runs (167 atoms): 149 to 191 s each on one H200.", "the whole cell's rough r²SCAN force constants, by finite differences, in our DFT code (167 atoms): 200 s on one H100."]}